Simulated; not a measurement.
{"material": "P-62m Pd₂Ge(11-21) on R3m RbIO₃(11-20)", "family": "metals on semiconductors and insulators", "design": {"substrate": "RbIO3", "film": "Pd2Ge", "fit": 1}, "method": "One abrupt interface between two stoichiometric slabs in vacuum, at 0 K, with the film strained to the substrate. Each crystal was relaxed beforehand in r²SCAN+rVV10 in VASP. The learned potential PET-MAD ranked its faces and endings, and with D3 chose the arrangement, and but for a ferromagnet set the film's thinning and inner displacements and each slab's far face, which DFT holds as they are. r²SCAN+rVV10 in our DFT code (PAW, 480 eV, dipole correction) relaxed up to 6 Å on each side of the interface, and the same atoms of each slab alone, for up to three pairs of endings. The values are those of the pair with the highest work of separation less what its two cuts cost in the potential. Band edges are those of the unstrained bulk crystals in HSE06, plus any spin–orbit shift from r²SCAN in VASP, lined up by the atoms' potentials in each slab's middle, and followed to the interface along any field there.", "check_against_measurements": {"summary": "The barriers were compared with published measurements on 249 pairs, whatever face was measured and with a pair's two barriers related by its measured gap, and were 0.45 eV off for electrons and 0.53 for holes (root mean square), with the largest misses on wide gaps. Their differences between two substrates under one metal beat predicting none, though for electrons only narrowly without the gaps of over 5 eV, but those between two metals on one substrate didn't: they were 0.44 eV off against 0.38, though 70% of those measured at 0.2 eV or more had the right sign. The works were compared with those of 62 pairs, mostly from liquid drops on ceramics or glass and then raised by 28% (the median by which the solid metals' calculated surface energies exceed their liquids' measured surface tensions), and were 0.76 J/m² too high on average, most of all on nitrides, SiC and diamond, and their differences were worse than predicting none (1.04 against 0.54 J/m²). The dipole is unchecked. Where two metals' barriers were calculated to differ by 0.65 eV or more, the measured difference was typically a third of that, so a ranking of metals is the calculation's, and may not hold in real contacts. The 25 electron barriers that were calculated at 0.6 eV or less, with 1.5 eV or more for holes, were 0.5 eV too low on average. About a fifth of the library was added after this comparison: most of its magnets, ordered alloys and semimetals, every crystal of over 24 atoms, and those with Pr, Nd or a noble gas. Eleven electron barriers with those metals, seven of them Cr's, were then 0.77 eV off, or 0.43 without Cr on BN, which was 2.2 eV too low. Three more were stopped unfinished.", "properties": {"electron barrier": {"bar": "missed, with an error in a change of substrate of 0.63 eV, against a bar of 0.40 and 1.31 for predicting no change", "least_change_taken_as_resolved": "0.65 eV"}, "hole barrier": {"bar": "missed, with an error in a change of substrate of 0.80 eV, against a bar of 0.40 and 1.71 for predicting no change", "least_change_taken_as_resolved": "0.8 eV"}}, "failed": {"a barrier's change between two metals on one substrate": "an error of 0.44 eV, against a bar of 0.40 and 0.38 for predicting no change", "work of separation": "an error in a change of 1.04 J/m², against a bar of 0.45 and 0.54 for predicting no change"}}, "known_limit": "Against measurements of liquid metals on crystals with a gap, this method's works of separation did worse than predicting no change. They are those of ideal, clean faces, and can be many times the measured ones, above all on diamond, SiC and nitrides.", "warnings": ["Nothing tests whether the two crystals would react, or whether this interface could be grown. Other faces, endings or oxygen contents can give very different values."], "substrate": {"formula": "RbIO3", "space_group": "R3m", "lattice_lengths_A": [6.315, 6.315, 7.751], "face": "(11-20)", "cells_in_the_ending": 1, "outer_planes_before_relaxing": "O, RbIO at 1.4 Å, O at 2.8 Å", "hse06_gap_eV": 3.59, "spin_orbit_coupling_included": true, "bare_ionisation_energy_eV": 6.67, "bare_electron_affinity_eV": 3.09}, "film": {"formula": "Pd2Ge", "space_group": "P-62m", "lattice_lengths_A": [6.668, 6.668, 3.485], "face": "(11-21)", "cells_in_the_ending": 1, "outer_planes_before_relaxing": "Pd₂Ge₂, Pd₃ at 0.7 Å, PdGe at 1.2 Å, Pd₂Ge₂ at 2.5 Å", "bare_work_function_eV": 4.93}, "fit": "2 cells of Pd₂Ge(11-21) on 4 of RbIO₃(11-20), with [2-1-1-3] along [2-201], in 113.0 Å² and 210 atoms; the film is strained by +2.9% and −1.4% in the plane and −0.4% along its normal", "values": {"electron_barrier_eV": 0.72, "hole_barrier_eV": 2.87, "work_of_separation_J_per_m2": 0.46, "shortest_distance_across_A": 2.04, "interface_dipole_eV": 1.12}, "standard_errors": {}, "definitions": {"electron_barrier_eV": "The substrate's conduction edge less the Fermi level.", "hole_barrier_eV": "The Fermi level less the substrate's valence edge.", "work_of_separation_J_per_m2": "The energy to part the interface into two relaxed slabs, with the film still strained.", "shortest_distance_across_A": "The shortest distance between an atom of the substrate and one of the film.", "interface_dipole_eV": "How far joining raises the film's levels against the substrate's, from where a common vacuum level puts them."}, "search": ["the learned potential PET-MAD, with D3's dispersion, relaxed 32 placings, and has a work of separation of 0.65 J/m² for this one", "RbIO₃ ends, before relaxing and in one cell of its face, in O, RbIO at 1.4 Å, O at 2.8 Å", "Pd₂Ge ends, before relaxing and in one cell of its face, in Pd₂Ge₂, Pd₃ at 0.7 Å, PdGe at 1.2 Å, Pd₂Ge₂ at 2.5 Å"], "other_endings": [], "bonding": "shortest distance across 2.04 Å (Ge–O, the film's atom first); contacts within 1.17 times their covalent radii and 0.7 Å of both atoms' shortest: Ge–O 1.8 per nm² at 2.04–2.05 Å, Ge–Rb 1.8 per nm² at 3.45–3.84 Å, Pd–Rb 3.5 per nm² at 3.50–4.00 Å", "structure": {"cell_A": [[-4.455, 6.324, 0.0], [-13.418, -6.324, 0.0], [0.0, 0.0, 44.8]], "symbols": "O Rb I O O O Rb I O O O Rb I O O O Rb I O O O Rb I O O O Rb I O O O Rb I O O O Rb I O O O Rb I O O O Rb I O O O Rb I O O O Rb I O O O Rb I O O O Rb I O O O Rb I O O O Rb I O O O Rb I O O O Rb I O O O Rb I O O O Rb I O O O Rb I O O O Rb I O O O Rb I O O O Rb I O O Ge Pd Pd Pd Pd Pd Pd Ge Ge Ge Pd Pd Pd Pd Pd Pd Ge Ge Ge Pd Pd Pd Pd Pd Pd Ge Ge Ge Pd Pd Pd Pd Pd Pd Ge Ge Ge Pd Pd Pd Pd Pd Pd Ge Ge Ge Pd Pd Pd Pd Pd Pd Ge Ge Ge Pd Pd Pd Pd Pd Pd Ge Ge Ge Pd Pd Pd Pd Pd Pd Ge Ge Ge Pd Pd Pd Pd Pd Pd Ge Ge Ge Pd Pd Pd Pd Pd Pd Ge Ge", "substrate_atoms": 120, "positions_from_the_learned_potential_A": [[-11.13, 1.74, 7.23], [-8.91, -3.1, 8.44], [-11.08, 0.27, 8.29], [-4.81, -0.09, 8.35], [-11.31, 1.08, 9.91], [-6.79, -1.97, 10.08], [-13.44, -0.06, 11.52], [-6.65, -3.11, 11.51], [-9.29, 2.99, 11.51], [-6.8, -1.91, 12.9], [-11.26, 1.25, 13.3], [-8.94, -3.16, 14.67], [-11.12, 0.08, 14.67], [-4.84, -0.13, 14.67], [-11.26, 1.25, 16.05], [-6.8, -1.91, 16.45], [-13.4, 0.0, 17.83], [-6.65, -3.08, 17.83], [-9.31, 3.03, 17.83], [-6.8, -1.91, 19.21], [-11.26, 1.25, 19.61], [-8.98, -3.23, 20.86], [-11.13, 0.02, 20.97], [-4.81, -0.22, 20.96], [-11.28, 1.12, 22.46], [-6.83, -2.2, 22.53], [-13.49, -0.05, 24.1], [-11.1, 3.05, 23.99], [-9.28, 2.93, 24.02], [-6.83, -1.75, 25.16], [-6.66, 1.74, 7.23], [-8.9, 3.22, 8.44], [-6.61, 0.27, 8.29], [-0.34, -0.09, 8.35], [-6.84, 1.08, 9.91], [-6.77, 4.35, 10.08], [-8.97, -0.06, 11.52], [-6.64, 3.22, 11.51], [-4.82, 2.99, 11.51], [-6.79, 4.41, 12.9], [-6.79, 1.25, 13.3], [-8.93, 3.16, 14.67], [-6.65, 0.08, 14.67], [-0.38, -0.13, 14.67], [-6.79, 1.25, 16.05], [-6.79, 4.41, 16.45], [-8.94, 0.0, 17.83], [-6.64, 3.24, 17.83], [-4.84, 3.03, 17.83], [-6.79, 4.41, 19.21], [-6.79, 1.25, 19.61], [-8.9, 3.08, 20.89], [-6.63, 0.02, 20.96], [-4.81, 6.11, 20.95], [-6.74, 1.13, 22.43], [-6.82, 4.18, 22.7], [-8.83, -0.02, 24.02], [-6.56, 3.12, 24.17], [-4.74, 2.88, 24.03], [-6.62, 4.49, 25.43], [-2.19, 1.74, 7.23], [-4.43, 3.22, 8.44], [-2.14, 0.27, 8.29], [-13.75, -0.09, 8.35], [-2.37, 1.08, 9.91], [-15.72, -1.97, 10.08], [-4.5, -0.06, 11.52], [-15.59, -3.11, 11.51], [-13.77, -3.33, 11.51], [-15.74, -1.91, 12.9], [-2.33, 1.25, 13.3], [-4.46, 3.16, 14.67], [-2.18, 0.08, 14.67], [-13.78, -0.13, 14.67], [-2.33, 1.25, 16.05], [-15.74, -1.91, 16.45], [-4.47, 0.0, 17.83], [-15.59, -3.08, 17.83], [-13.79, -3.29, 17.83], [-15.74, -1.91, 19.21], [-2.33, 1.25, 19.61], [-4.47, 3.07, 20.93], [-2.18, 0.02, 20.96], [-13.78, -0.12, 21.05], [-2.3, 1.12, 22.43], [-15.68, -2.19, 22.62], [-4.41, -0.23, 24.0], [-15.58, -3.05, 24.23], [-13.75, -3.14, 24.45], [-15.94, -1.54, 25.24], [-11.14, -4.58, 7.23], [-13.38, -3.1, 8.44], [-15.55, 0.27, 8.29], [-9.28, -0.09, 8.35], [-11.32, -5.24, 9.91], [-11.25, -1.97, 10.08], [-4.49, 6.26, 11.52], [-11.12, -3.11, 11.51], [-9.3, -3.33, 11.51], [-11.27, -1.91, 12.9], [-11.28, -5.08, 13.3], [-13.41, -3.16, 14.67], [-15.58, 0.08, 14.67], [-9.31, -0.13, 14.67], [-11.28, -5.08, 16.05], [-11.27, -1.91, 16.45], [-13.42, -6.32, 17.83], [-11.12, -3.08, 17.83], [-9.32, -3.29, 17.83], [-11.27, -1.91, 19.21], [-11.28, -5.08, 19.61], [-13.5, -3.24, 20.86], [-15.6, 0.05, 20.99], [-9.31, -0.2, 21.01], [-11.36, -5.16, 22.47], [-11.43, -2.21, 22.5], [-4.55, 6.19, 23.89], [-11.11, -3.12, 24.05], [-9.3, -3.37, 23.93], [-11.05, -1.44, 25.0], [-8.51, 1.52, 37.57], [-9.06, -0.82, 37.4], [-9.71, -3.54, 36.94], [-16.18, 0.6, 36.99], [-13.32, -0.17, 37.02], [-13.24, -3.15, 36.46], [-10.83, 1.19, 36.47], [-11.26, -1.44, 36.59], [-7.42, -2.49, 36.59], [-14.51, 1.04, 35.22], [-8.36, 1.76, 35.08], [-8.83, -1.07, 34.68], [-11.08, -2.97, 34.61], [-12.54, 2.46, 34.62], [-12.44, -0.44, 34.29], [-5.71, -2.38, 34.21], [-10.46, 1.27, 33.96], [-13.44, -2.91, 33.94], [-9.39, -2.78, 32.81], [-14.4, 1.1, 32.74], [-8.33, 1.48, 32.29], [-10.42, -0.51, 32.26], [-7.46, -1.35, 32.23], [-11.83, 2.04, 31.87], [-11.78, -3.05, 31.85], [-9.82, 3.75, 31.61], [-12.81, -0.48, 31.63], [-8.76, -0.22, 30.39], [-9.32, -2.69, 30.31], [-14.4, 0.83, 29.96], [-9.74, 2.06, 29.81], [-13.55, -1.96, 29.8], [-6.74, -1.67, 29.58], [-11.15, -0.44, 29.6], [-11.43, -3.38, 29.22], [-12.22, 1.9, 29.25], [-8.3, 1.84, 27.63], [-8.86, -0.59, 27.83], [-9.42, -3.38, 27.5], [-11.4, -5.37, 27.55], [-12.98, 0.08, 27.56], [-12.89, -2.92, 27.23], [-10.78, 1.71, 27.18], [-11.02, -1.31, 26.94], [-7.18, -2.25, 27.01], [-15.22, -1.64, 37.57], [-2.35, 2.34, 37.4], [-3.0, -0.38, 36.94], [-9.47, 3.76, 36.99], [-6.61, 2.99, 37.02], [-6.53, 0.01, 36.46], [-4.12, 4.35, 36.47], [-4.55, 1.72, 36.59], [-0.71, 0.67, 36.59], [-7.8, 4.21, 35.22], [-15.07, -1.41, 35.08], [-2.12, 2.09, 34.68], [-4.37, 0.2, 34.61], [-5.83, 5.63, 34.62], [-5.73, 2.72, 34.29], [-12.42, -5.54, 34.21], [-3.75, 4.43, 33.96], [-6.73, 0.25, 33.94], [-2.68, 0.39, 32.81], [-7.69, 4.26, 32.74], [-15.04, -1.68, 32.29], [-3.71, 2.65, 32.26], [-14.17, -4.51, 32.23], [-5.12, 5.21, 31.87], [-5.07, 0.11, 31.85], [-16.53, 0.56, 31.64], [-6.11, 2.68, 31.64], [-15.47, -3.39, 30.41], [-2.61, 0.48, 30.3], [-7.64, 4.02, 29.96], [-16.44, -1.12, 29.82], [-6.9, 1.26, 29.77], [-13.41, -4.89, 29.6], [-4.47, 2.71, 29.56], [-4.75, -0.18, 29.25], [-5.48, 5.11, 29.19], [-14.91, -1.33, 27.71], [-2.09, 2.55, 27.92], [-2.8, -0.14, 27.52], [-4.79, -2.2, 27.64], [-6.35, 3.32, 27.5], [-6.21, 0.35, 27.25], [-3.93, 4.76, 27.21], [-4.33, 1.94, 27.14], [-13.83, -5.48, 27.19]], "relaxed_positions_A": [[-11.13, 1.74, 7.23], [-8.91, -3.1, 8.44], [-11.08, 0.27, 8.29], [-4.81, -0.09, 8.35], [-11.31, 1.08, 9.91], [-6.79, -1.97, 10.08], [-13.44, -0.06, 11.52], [-6.65, -3.11, 11.51], [-9.29, 2.99, 11.51], [-6.8, -1.91, 12.9], [-11.26, 1.25, 13.3], [-8.94, -3.16, 14.67], [-11.12, 0.08, 14.67], [-4.84, -0.13, 14.67], [-11.26, 1.25, 16.05], [-6.8, -1.91, 16.45], [-13.4, 0.0, 17.83], [-6.65, -3.08, 17.83], [-9.31, 3.03, 17.83], [-6.8, -1.91, 19.21], [-11.26, 1.25, 19.61], [-8.99, -3.21, 20.93], [-11.13, 0.06, 20.99], [-4.84, -0.2, 20.94], [-11.28, 1.19, 22.42], [-6.84, -2.13, 22.55], [-13.5, 0.11, 24.17], [-11.08, 3.18, 24.05], [-9.28, 3.03, 23.98], [-6.79, -1.66, 25.18], [-6.66, 1.74, 7.23], [-8.9, 3.22, 8.44], [-6.61, 0.27, 8.29], [-0.34, -0.09, 8.35], [-6.84, 1.08, 9.91], [-6.77, 4.35, 10.08], [-8.97, -0.06, 11.52], [-6.64, 3.22, 11.51], [-4.82, 2.99, 11.51], [-6.79, 4.41, 12.9], [-6.79, 1.25, 13.3], [-8.93, 3.16, 14.67], [-6.65, 0.08, 14.67], [-0.38, -0.13, 14.67], [-6.79, 1.25, 16.05], [-6.79, 4.41, 16.45], [-8.94, 0.0, 17.83], [-6.64, 3.24, 17.83], [-4.84, 3.03, 17.83], [-6.79, 4.41, 19.21], [-6.79, 1.25, 19.61], [-8.92, 3.11, 20.94], [-6.64, 0.04, 20.97], [-4.83, 6.15, 20.95], [-6.73, 1.17, 22.4], [-6.79, 4.21, 22.65], [-8.78, 0.1, 24.09], [-6.53, 3.24, 24.16], [-4.75, 2.92, 24.0], [-6.55, 4.65, 25.32], [-2.19, 1.74, 7.23], [-4.43, 3.22, 8.44], [-2.14, 0.27, 8.29], [-13.75, -0.09, 8.35], [-2.37, 1.08, 9.91], [-15.72, -1.97, 10.08], [-4.5, -0.06, 11.52], [-15.59, -3.11, 11.51], [-13.77, -3.33, 11.51], [-15.74, -1.91, 12.9], [-2.33, 1.25, 13.3], [-4.46, 3.16, 14.67], [-2.18, 0.08, 14.67], [-13.78, -0.13, 14.67], [-2.33, 1.25, 16.05], [-15.74, -1.91, 16.45], [-4.47, 0.0, 17.83], [-15.59, -3.08, 17.83], [-13.79, -3.29, 17.83], [-15.74, -1.91, 19.21], [-2.33, 1.25, 19.61], [-4.49, 3.08, 20.94], [-2.18, 0.04, 20.97], [-13.78, -0.13, 21.0], [-2.31, 1.15, 22.4], [-15.79, -2.16, 22.51], [-4.39, -0.13, 24.09], [-15.58, -2.94, 24.14], [-13.76, -3.05, 24.14], [-15.87, -1.44, 25.12], [-11.14, -4.58, 7.23], [-13.38, -3.1, 8.44], [-15.55, 0.27, 8.29], [-9.28, -0.09, 8.35], [-11.32, -5.24, 9.91], [-11.25, -1.97, 10.08], [-4.49, 6.26, 11.52], [-11.12, -3.11, 11.51], [-9.3, -3.33, 11.51], [-11.27, -1.91, 12.9], [-11.28, -5.08, 13.3], [-13.41, -3.16, 14.67], [-15.58, 0.08, 14.67], [-9.31, -0.13, 14.67], [-11.28, -5.08, 16.05], [-11.27, -1.91, 16.45], [-13.42, -6.32, 17.83], [-11.12, -3.08, 17.83], [-9.32, -3.29, 17.83], [-11.27, -1.91, 19.21], [-11.28, -5.08, 19.61], [-13.46, -3.21, 20.95], [-15.59, 0.07, 20.99], [-9.32, -0.14, 21.0], [-11.3, -5.12, 22.41], [-11.35, -2.12, 22.54], [-4.52, 6.36, 23.95], [-11.08, -2.9, 24.15], [-9.31, -3.23, 24.0], [-11.04, -1.25, 25.02], [-8.5, 1.54, 37.68], [-9.05, -0.8, 37.51], [-9.7, -3.52, 37.05], [-16.18, 0.62, 37.1], [-13.32, -0.15, 37.13], [-13.23, -3.13, 36.57], [-10.82, 1.21, 36.58], [-11.25, -1.43, 36.69], [-7.42, -2.47, 36.7], [-14.51, 1.06, 35.33], [-8.35, 1.77, 35.19], [-8.82, -1.05, 34.79], [-11.08, -2.95, 34.72], [-12.53, 2.48, 34.73], [-12.43, -0.42, 34.4], [-5.71, -2.36, 34.32], [-10.46, 1.29, 34.07], [-13.43, -2.89, 34.05], [-9.39, -2.76, 32.92], [-14.4, 1.12, 32.85], [-8.33, 1.5, 32.4], [-10.41, -0.49, 32.37], [-7.46, -1.33, 32.34], [-11.82, 2.06, 31.98], [-11.77, -3.03, 31.96], [-9.81, 3.77, 31.75], [-12.79, -0.46, 31.76], [-8.76, -0.17, 30.5], [-9.32, -2.63, 30.42], [-14.26, 0.86, 30.07], [-9.7, 2.14, 29.93], [-13.5, -1.94, 29.92], [-6.75, -1.67, 29.68], [-11.15, -0.33, 29.68], [-11.39, -3.38, 29.36], [-12.17, 2.06, 29.3], [-8.16, 1.93, 27.75], [-8.75, -0.48, 27.94], [-9.47, -3.24, 27.59], [-11.38, -5.3, 27.73], [-12.93, 0.26, 27.62], [-12.76, -2.8, 27.36], [-10.63, 1.73, 27.25], [-10.95, -1.12, 27.07], [-7.15, -2.24, 27.1], [-15.21, -1.62, 37.68], [-2.34, 2.36, 37.51], [-2.99, -0.36, 37.05], [-9.47, 3.78, 37.1], [-6.61, 3.01, 37.13], [-6.52, 0.03, 36.57], [-4.11, 4.37, 36.58], [-4.54, 1.74, 36.69], [-0.71, 0.69, 36.7], [-7.8, 4.22, 35.33], [-15.06, -1.39, 35.19], [-2.11, 2.11, 34.79], [-4.37, 0.22, 34.72], [-5.82, 5.65, 34.73], [-5.73, 2.74, 34.4], [-12.41, -5.53, 34.32], [-3.75, 4.45, 34.07], [-6.72, 0.27, 34.05], [-2.68, 0.41, 32.92], [-7.69, 4.28, 32.85], [-15.04, -1.66, 32.4], [-3.7, 2.67, 32.37], [-14.16, -4.5, 32.34], [-5.11, 5.22, 31.98], [-5.06, 0.13, 31.96], [-16.52, 0.6, 31.77], [-6.09, 2.69, 31.79], [-15.47, -3.32, 30.52], [-2.62, 0.56, 30.42], [-7.5, 4.04, 30.05], [-16.41, -1.03, 29.93], [-6.83, 1.24, 29.92], [-13.42, -4.85, 29.72], [-4.49, 2.87, 29.65], [-4.71, -0.21, 29.4], [-5.44, 5.27, 29.24], [-14.81, -1.22, 27.82], [-2.02, 2.68, 28.02], [-2.8, -0.04, 27.65], [-4.76, -2.14, 27.78], [-6.28, 3.46, 27.51], [-6.08, 0.42, 27.38], [-3.86, 4.88, 27.31], [-4.25, 2.06, 27.25], [-13.79, -5.34, 27.25]], "largest_force_eV_per_A": 0.057}, "run_times": ["structure search with the learned potential PET-MAD and D3 (210 atoms): 626 s on 16 vCPUs (AMD EPYC).", "r²SCAN+rVV10 potentials and edges of a bulk crystal in our DFT code (5 atoms): 5 s on 16 vCPUs (AMD EPYC).", "HSE06 band edges of a bulk crystal in our DFT code (5 atoms): 7 s on 16 vCPUs (AMD EPYC).", "r²SCAN+rVV10 relaxation of a slab in our DFT code, 3 runs (90 to 210 atoms): 148 to 1,383 s each on 16 vCPUs (AMD EPYC, Intel Xeon).", "r²SCAN+rVV10 single point of a slab in our DFT code, 3 runs (90 to 210 atoms): 77 to 532 s each on 16 vCPUs (AMD EPYC)."]}